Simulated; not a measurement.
{"property": "ideal tensile strength", "host": "PtAl2", "host_structure": "fluorite-type", "load": "tension along [1 1 0]", "series": ["Ideal strengths of fluorite-type PtAl2", "The ideal strength of fluorite-type crystals in tension along [1 1 0]"], "definition": "The crystal is stretched along [1 1 0], which is z, with its atoms and the other five stresses relaxed. The x axis is along [0 0 1]. The ideal strength is the first peak of the true stress against the engineering strain, along a path that keeps the cell's periodicity and the symmetry that the load leaves. It is an upper bound for a crystal with no defects, and real ones usually fail far below it.", "method": "r²SCAN, PBEsol and RPBE each relaxed the crystal and followed its own path, in VASP 6.6.1 (a patched build), in a cell of 3 atoms with 2,744 k-points and Methfessel–Paxton smearing of 0.2 eV. All values are from plane waves to 600 eV and the PAW datasets Pt_sv_GW and Al. Stresses were corrected for the basis's Pulay stress. An optimiser of ours relaxed whatever the load's symmetry leaves free, until what was left should change the stress by about 1% or 0.02 GPa, though a point, even the peak, can be some 6% high where the crystal is about to give way. The highest point was then nudged, within that symmetry, and relaxed again more tightly. A fall of under 2% or 0.12 GPa isn't counted as a peak. The peak is the highest calculated point, so its strain can be off by half a step, and its stress can be about 2% low. The runs had no spin, and at the highest stress a start from parallel moments found no lower state. r²SCAN's path was tested near its highest stress, and further back if it was unstable there. The test took the phonons by finite displacements (Phonopy), at the 8 wavevectors of a supercell of 24 atoms with 192 k-points, and long waves in every direction from the elastic constants under that stress. It misses instabilities at other wavevectors, and any that has healed by that strain. Wavevectors are in the conventional cell's reciprocal vectors. A long wave's stiffness isn't given where a phonon at Γ is imaginary. There is no spin–orbit coupling, zero-point motion or temperature.", "known_errors": "On the cases calculated so far, the main method missed its check against published measurements, most of them taken from abstracts or at second hand: the limit in tension should be at least the strength of the best whiskers, nanowires and sheets, and was 2.4 times that at the median of 31 axes. But it was over 10% below in 5, mostly fcc metals along [1 1 0], whose measurements are themselves doubtful. Over all, the order was right in 84% of the pairs whose measurements differ by over 30%. In a sample of cases, a finer k-mesh with less smearing moved most peaks by under 1%, but several metals' by up to 7%. Where a curve pauses, the mesh can also decide whether that pause counts as the first peak, and so change the value severalfold. Single points in a second code, our DFT code, on the same structures gave most peak stresses within 2%, and all over 1 GPa within 6%. A metal's first slope is less certain than its peak. ", "peak_stress_GPa": {"r2SCAN": 25.3, "PBEsol": 23.2, "RPBE": 21.0}, "agreement": "The methods span 4.3 GPa, or 19% of their mean size.", "strain_at_the_peak_percent": {"r2SCAN": 21.9, "PBEsol": 18.8, "RPBE": 21.2}, "how_the_path_ends": {"r2SCAN": "The stress falls steeply or the crystal gives way between the peak and a strain of 22.5%.", "PBEsol": "The stress falls steeply or the crystal gives way between the peak and a strain of 19.1%.", "RPBE": "The stress passes through a smooth peak."}, "earlier_instability": "In r²SCAN the path becomes unstable at about 16.3% strain and 22.9 GPa, which is 90% of its highest stress, by a soft phonon at q = (0.5, -0.5, 0.5). Beyond that the crystal would leave this path. It may fail there, or turn into a less symmetric form that carries more, which wasn't followed.", "peak_stress_over_modulus_under_this_load_r2SCAN": 0.204, "unstrained_crystal": {"space_group": "Fm-3m (225)", "conventional_cell_to_which_the_indices_refer": {"r2SCAN": {"a_ang": 5.899}, "PBEsol": {"a_ang": 5.896}, "RPBE": {"a_ang": 5.977}}, "modulus_under_this_load_from_the_elastic_constants_r2SCAN_GPa": 124, "the_same_from_a_parabola_through_the_path's_first_three_points_r2SCAN_GPa": 127, "structure_r2SCAN": {"cell_ang": [[2.949, -2.086, 2.086], [2.949, 2.086, 2.086], [0.0, 0.0, 4.171]], "atoms_ang": ["Pt 0.000 0.000 0.000", "Al 1.475 0.000 2.086", "Al 4.424 0.000 6.257"]}}, "path_r2SCAN": {"columns": ["strain_percent", "stress_GPa", "energy_meV_per_atom", "volume_change_percent", "strain_along_x_percent", "strain_along_y_percent", "the_Pt–Al_bond_that_stretches_most_ang"], "rows": ["0.0 | 0.0 | 0.0 | 0.0 | 0.0 | 0.0 | 2.554", "1.0 | 1.33 | 0.7 | 0.3 | -0.5 | -0.2 | 2.562", "2.5 | 3.53 | 4.5 | 0.9 | -1.1 | -0.5 | 2.575", "5.0 | 7.57 | 18.9 | 1.9 | -1.9 | -1.1 | 2.602", "7.5 | 11.8 | 43.8 | 3.2 | -2.3 | -1.7 | 2.634", "10.0 | 15.6 | 78.9 | 4.6 | -2.8 | -2.2 | 2.67", "12.5 | 19.0 | 122.7 | 6.1 | -3.2 | -2.5 | 2.709", "15.0 | 21.8 | 174.0 | 7.7 | -3.5 | -2.9 | 2.75", "17.5 | 23.9 | 231.1 | 9.5 | -3.7 | -3.3 | 2.794", "20.0 | 25.2 | 292.0 | 11.2 | -3.6 | -3.8 | 2.839", "21.2 | 25.3 | 323.0 | 11.6 | -2.2 | -5.9 | 2.861", "21.9 | 25.3 | 338.7 | 11.9 | -1.7 | -6.6 | 2.873", "22.5 | 19.9 | 329.4 | 0.7 | 13.2 | -27.4 | 2.875"]}, "tests_of_stability_r2SCAN": {"columns": ["strain_percent", "lowest_phonon", "stiffness_of_the_softest_long_wave_GPa"], "rows": ["12.5 | 1.02 THz at q = (0.5, -0.5, 0.5) | 5.4", "17.5 | 0.58i THz at q = (0.5, -0.5, 0.5) | 3.5", "20.0 | 1.80i THz at Γ | –"]}, "path_PBEsol_strain_percent_and_stress_GPa": "0.0 -0.01; 1.0 1.27; 2.5 3.35; 5.0 7.2; 7.5 11.2; 10.0 14.9; 12.5 18.2; 15.0 20.9; 17.5 22.8; 18.8 23.2", "path_RPBE_strain_percent_and_stress_GPa": "0.0 0.01; 1.0 1.16; 2.5 3.03; 5.0 6.5; 7.5 10.2; 10.0 13.5; 12.5 16.2; 15.0 18.5; 17.5 20.1; 20.0 20.9; 21.2 21.0; 21.9 20.9; 22.5 14.2", "at_the_highest_stress_r2SCAN": {"space_group": "Immm (71)", "stresses_xx_yy_zz_yz_xz_xy_GPa_tension_positive": [-0.01, 0.03, 25.3, 0.0, 0.0, 0.0], "bonds_in_the_cell_with_their_lengths_unstrained_and_here_ang": ["4 Pt–Al: 2.55 to 2.87", "4 Al–Al: 2.95 to 3.21", "1 Al–Al: 2.95 to 3.12", "4 Pt–Al: 2.55 to 2.50", "1 Al–Al: 2.95 to 2.68"], "structure": {"cell_ang": [[2.899, -1.948, 2.542], [2.899, 1.948, 2.542], [0.0, 0.0, 5.084]], "atoms_ang": ["Pt 0.000 0.000 0.000", "Al 1.338 0.000 2.542", "Al 4.460 0.000 7.626"]}}, "run_times": ["r²SCAN relaxation of the crystal, in VASP (3 atoms): 270 s on 16 vCPUs (AMD EPYC).", "r²SCAN relaxations along the path, in VASP, 3 runs (3 atoms): 412 to 2,045 s each on 16 vCPUs (AMD EPYC).", "r²SCAN single point at the peak, and a trial of moments, in VASP (3 atoms): 336 s on 16 vCPUs (AMD EPYC).", "r²SCAN phonons and stiffness of the unstrained crystal, in VASP (24 atoms): 1,418 s on 32 vCPUs (AMD EPYC).", "r²SCAN phonons and stiffness of the strained crystal, in VASP, 3 runs (24 atoms): 2,351 to 3,668 s each on 32 vCPUs (AMD EPYC).", "PBEsol relaxation of the crystal, in VASP (3 atoms): 20 s on 16 vCPUs (Intel Xeon).", "PBEsol relaxations along the path, in VASP, 2 runs (3 atoms): 73 to 1,405 s each on 16 vCPUs (AMD EPYC).", "RPBE relaxation of the crystal, in VASP (3 atoms): 33 s on 16 vCPUs (AMD EPYC).", "RPBE relaxations along the path, in VASP, 2 runs (3 atoms): 258 to 1,307 s each on 16 vCPUs (Intel Xeon)."]}